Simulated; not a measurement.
{"property": "cleavage", "host": "AlN", "host_structure": "wurtzite", "plane": "(0 1 -1 2)", "series": ["The cleavage of wurtzite AlN", "The cleavage of wurtzite crystals on (0 1 -1 2)"], "definition": "The work of separation is the energy to part the crystal at a cut, per unit area, and so is the sum of the two new faces' energies. The rigid one moves the two sides apart with no atom relaxed, and the traction is its slope with the opening. The cut is the one with the lowest relaxed work that was found in the plane's own cell, and the lowest work also counts any wider cell that was searched. Griffith's toughness is the stress intensity at which a sharp mode-I crack on this plane releases the lowest work, by anisotropic elasticity in plane strain. It is given as a range over the directions of the crack's front. It leaves out lattice trapping and plastic flow, so a ductile metal's real toughness is far higher. The z axis is the plane's normal, so a slab's upper face is (0 1 -1 2).", "method": "r²SCAN in VASP 6.6.1 (a patched build), on 40 atoms that are 18.3 Å thick, in a cell of 3.10 × 7.33 Å, with about 12.5 Å of vacuum once they're apart. The learned potential PET-MAD ranked 16 cuts of the plane's own cell, and searched the lowest for other forms, in 200 relaxations from shakes and bursts of heat. It searched 3 doubled cells likewise, for reconstructions and stepped cuts, in 4314 more. r²SCAN then relaxed the starts that are listed, and every value and structure here is DFT's. No atom was added or removed, and a reconstruction of a longer period would be missed. Forms in which N or O pairs as in a molecule were left out, where there was any other. Proposed forms in which a layer peels off were left out, since in a metastable crystal they begin another phase. So were clean faces on which the search's heat or hard shakes had put an atom on another element's site, or sunk one metal below another, which takes diffusion. The slab's middle, with 11 of its atoms, was held as in the crystal. The rest was relaxed on 24 k-points, and the energy is on 64 k-points, with Gaussian smearing of 0.1 eV and, where its faces differ, a dipole correction. A relaxation had that only if the slab has a gap and its two vacuum levels differ by over 1 eV. The closed cell has the same points in the plane, and its cut was opened by lengthening its third vector, with fewer points along that as it opens. All values are from plane waves to 600 eV and the PAW datasets Al and N_GW_new. Stresses were corrected for the basis's Pulay stress. Moments, parallel on each face, were tried on the atoms that lose bonds, in the rigid cut and in any low slab with a gap under 0.6 eV. A magnetic state is given if it's over 4 meV lower, so where moments are just setting in, a traction can be too high by a few per cent of the peak. PBEsol and r²SCAN+rVV10 repeated the key energies, and the traction at r²SCAN's peak, as single points on its structures, strained to their own lattices, but for r²SCAN+rVV10, which is on r²SCAN's. HSE06 repeated the relaxed work on the unstrained structures and 10 k-points, with r²SCAN's change to the finer mesh added. The other functionals had the starting moments of r²SCAN's magnetic states, and tried no others. Bader's charges are from critic2. Neighbours are listed out to 2.30 Å, or to 1.22 times the nearest one's distance if that is more, and gaps are those on the k-mesh. There is no spin–orbit coupling, zero-point motion or temperature.", "known_errors": "On the cases calculated so far, the main method missed its check against published measurements, most of them taken from abstracts or at second hand: Griffith's toughness was off by 31% (0.18 MPa√m) at the median of 37 measured planes of brittle crystals, and too low in 25, and the order was right in 92% of the pairs whose measurements differ by over 30%. The plane of lowest toughness was one that is seen to cleave most readily in 36 of 47 crystals. In a sample of planes, a finer k-mesh or a thicker slab moved the work by under 1%, but by 3% where a face reconstructs deeply. Single points in a second code, our DFT code, on the same structures gave most works within 2%, and all within about 4%. With dispersion a slab still attracts its images: twice the vacuum raised such functionals' works by up to 0.013 J/m², which is 3% of a layered crystal's. A harder search of the wider cells was then added wherever a wider form competes, except in metallic elements, but such a plane may have a still lower one. The traction is that of the cut of the lowest rigid work, and on the learned potential another cut's peak is over 10% lower in 4% of planes.", "doubts": ["Some of these results are doubtful; see the notes after them."], "rigid_work_of_separation_J_per_m2": {"r2SCAN": 9.09, "PBEsol": 8.76, "r2SCAN+rVV10": 9.49}, "relaxed_work_of_separation_J_per_m2": {"r2SCAN": 7.59, "PBEsol": 7.29, "r2SCAN+rVV10": 7.99, "HSE06": 7.54}, "relaxed_work_of_separation_in_a_wider_cell_J_per_m2": {"r2SCAN": 6.36, "PBEsol": 6.01, "r2SCAN+rVV10": 6.77, "HSE06": 6.16}, "agreement_on_the_lowest_work": "The methods span 0.76 J/m², or 12% of their mean size.", "peak_traction_GPa": {"r2SCAN": 61.3, "PBEsol": 57.3, "r2SCAN+rVV10": 62.0}, "agreement_on_the_traction": "The methods span 4.7 GPa, or 8% of their mean size.", "opening_at_the_peak_r2SCAN_ang": 0.66, "Griffith_toughness_r2SCAN_MPa_sqrt_m": [1.48, 1.49], "stiffness_along_the_normal_r2SCAN_GPa": 376, "cut": {"bonds_broken_in_the_cell": "2 Al–N of 1.89 Å, 2 Al–N of 1.90 Å", "outermost_atoms": "1 N on both faces", "shape": "the sides interlock by 0.61 Å", "bonds_broken_per_nm2": 17.6, "rigid_work_per_broken_bond_r2SCAN_eV": 3.23}, "perfect_crystal_r2SCAN": {"space_group": "P6_3mc (186)", "conventional_cell_to_which_the_indices_refer": {"a_ang": 3.105, "c_ang": 4.975, "gamma": 120.0}, "gap_eV": 4.93, "atoms": [{"element": "Al", "neighbours_ang": "3 N at 1.887, 1 N at 1.899", "bader_charge_e": 2.41}, {"element": "N", "neighbours_ang": "3 Al at 1.887, 1 Al at 1.899", "bader_charge_e": -2.41}]}, "rigid_opening_r2SCAN": {"columns": ["opening_ang", "energy_J_per_m2", "traction_GPa", "gap_eV", "largest_moment_muB"], "rows": ["0 | 0.0 | 0.01 | 4.93 | –", "0.15 | 0.238 | 29.5 | 4.79 | –", "0.3 | 0.828 | 47.6 | 4.48 | –", "0.45 | 1.622 | 57.3 | 4.01 | –", "0.6 | 2.515 | 61.0 | 3.44 | –", "0.66 | 2.882 | 61.3 | 3.2 | –", "0.8 | 3.733 | 59.9 | 2.52 | –", "1.05 | 5.151 | 52.8 | 1.42 | –", "1.4 | 6.76 | 38.9 | 0.36 | –", "1.9 | 7.918 | 12.3 | 0.38 | 0.49", "2.6 | 8.507 | 5.92 | 0.23 | 0.53", "3.6 | 8.874 | 1.89 | 0.0 | 0.7", "apart | 9.09 | – | 0.0 | 0.83"]}, "starts_on_the_coarser_mesh_r2SCAN": [{"start": "the rigid cut", "cut": {"bonds_broken_in_the_cell": "2 Al–N of 1.89 Å, 2 Al–N of 1.90 Å", "outermost_atoms": "1 Al on both faces", "shape": "the sides interlock by 0.61 Å"}, "work_J_per_m2": 7.98}, {"start": "the rigid cut", "work_J_per_m2": 7.9}, {"start": "the rigid cut", "cut": {"bonds_broken_in_the_cell": "2 Al–N of 1.89 Å, 2 Al–N of 1.90 Å", "outermost_atoms": "1 Al on the upper face and 1 N on the lower", "gap_between_its_atomic_planes_ang": 0.79}, "work_J_per_m2": 8.33}, {"start": "a trial of moments", "cut": {"bonds_broken_in_the_cell": "2 Al–N of 1.89 Å, 2 Al–N of 1.90 Å", "outermost_atoms": "1 Al on both faces", "shape": "the sides interlock by 0.61 Å"}, "work_J_per_m2": 7.79}, {"start": "a trial of moments", "work_J_per_m2": 7.59, "ended": "as the one given"}, {"start": "a trial of moments", "cut": {"bonds_broken_in_the_cell": "2 Al–N of 1.89 Å, 2 Al–N of 1.90 Å", "outermost_atoms": "1 Al on the upper face and 1 N on the lower", "gap_between_its_atomic_planes_ang": 0.79}, "work_J_per_m2": 7.76}, {"start": "a shake of the best", "work_J_per_m2": 7.59}, {"start": "the potential's lowest", "cells": 2, "cut": "another, which is stepped", "work_J_per_m2": 6.36, "ended": "as the one given"}, {"start": "the potential's lowest", "cells": 2, "cut": "another, which is stepped", "work_J_per_m2": 6.52}, {"start": "the potential's lowest", "cells": 2, "work_J_per_m2": 7.87}, {"start": "a trial of moments", "cells": 2, "work_J_per_m2": 7.78}, {"start": "a trial of moments on every atom", "cells": 2, "work_J_per_m2": 7.78}, {"start": "a shake of the best", "cells": 2, "cut": "another, which is stepped", "work_J_per_m2": 6.36}], "relaxed_slab_r2SCAN": {"slab_gap_eV": 0.0, "work_function_eV": {"upper_face": 4.54, "lower_face": 5.53}, "moment_muB_per_cell": 2.0, "outermost_atoms_of_the_upper_face": [{"element": "N", "depth_ang": 0.0, "moved_outwards_ang": -0.1, "moved_sideways_ang": 0.1, "neighbours_ang": "2 Al at 1.767, 1 Al at 1.842", "bader_charge_e": -2.33, "moment_muB": 0.02}, {"element": "Al", "depth_ang": 0.33, "moved_outwards_ang": -0.25, "moved_sideways_ang": 0.38, "neighbours_ang": "2 N at 1.767, 1 N at 1.879", "bader_charge_e": 2.37, "moment_muB": 0.0}, {"element": "Al", "depth_ang": 1.29, "moved_outwards_ang": 0.01, "moved_sideways_ang": 0.13, "neighbours_ang": "1 N at 1.842, 2 N at 1.907", "bader_charge_e": 1.88, "moment_muB": 0.06}, {"element": "N", "depth_ang": 1.67, "moved_outwards_ang": 0.06, "moved_sideways_ang": 0.02, "neighbours_ang": "1 Al at 1.879, 2 Al at 1.890, 1 Al at 1.970", "bader_charge_e": -2.43, "moment_muB": 0.03}, {"element": "Al", "depth_ang": 1.88, "moved_outwards_ang": 0.02, "moved_sideways_ang": 0.02, "neighbours_ang": "3 N at 1.890", "bader_charge_e": 1.9, "moment_muB": 0.06}], "outermost_atoms_of_the_lower_face": [{"element": "N", "depth_ang": 0.0, "moved_outwards_ang": -0.62, "moved_sideways_ang": 0.93, "neighbours_ang": "2 Al at 1.860, 1 Al at 1.996", "bader_charge_e": -1.73, "moment_muB": 0.57}, {"element": "Al", "depth_ang": 0.49, "moved_outwards_ang": -0.07, "moved_sideways_ang": 0.29, "neighbours_ang": "1 N at 1.837, 2 N at 1.860, 1 N at 1.944", "bader_charge_e": 2.39, "moment_muB": -0.02}, {"element": "N", "depth_ang": 1.22, "moved_outwards_ang": -0.02, "moved_sideways_ang": 0.32, "neighbours_ang": "1 Al at 1.837, 2 Al at 1.852", "bader_charge_e": -2.17, "moment_muB": 0.18}, {"element": "Al", "depth_ang": 1.68, "moved_outwards_ang": -0.04, "moved_sideways_ang": 0.07, "neighbours_ang": "2 N at 1.825, 1 N at 1.892, 1 N at 1.996", "bader_charge_e": 2.39, "moment_muB": 0.0}, {"element": "N", "depth_ang": 2.08, "moved_outwards_ang": -0.27, "moved_sideways_ang": 0.12, "neighbours_ang": "3 Al at 1.826, 1 Al at 1.944", "bader_charge_e": -2.28, "moment_muB": 0.18}], "structure": {"cell_ang": [[3.105, 0.0, 0.0], [0.0, 7.326, 0.0], [0.0, 0.0, 31.4]], "atoms_ang": ["Al 1.552 -3.006 7.358", "N -3.105 5.221 6.867", "Al 0.000 -1.023 8.544", "N 1.552 -1.892 8.950", "Al 3.105 -5.135 8.997", "N -1.552 2.636 8.090", "Al 1.552 -2.959 10.436", "N 3.105 -3.981 10.568", "Al 4.657 -7.224 10.836", "N 0.000 0.431 9.756", "Al 3.105 -4.923 12.159", "N 4.657 -5.981 12.321", "Al 6.210 -9.201 12.763", "N 1.552 -1.586 11.755", "Al 4.657 -6.871 13.987", "N 6.210 -7.929 14.163", "Al 7.762 -11.192 14.595", "N 3.105 -3.608 13.554", "Al 6.210 -8.845 15.813", "N 7.762 -9.903 15.989", "Al 9.315 -13.166 16.421", "N 4.657 -5.582 15.380", "Al 7.762 -10.819 17.639", "N 9.315 -11.877 17.815", "Al 10.867 -15.145 18.232", "N 6.210 -7.556 17.206", "Al 9.315 -12.803 19.450", "N 10.867 -13.856 19.645", "Al 12.419 -17.125 20.061", "N 7.762 -9.532 19.041", "Al 10.867 -14.784 21.277", "N 12.419 -15.842 21.463", "Al 13.972 -19.098 21.886", "N 9.315 -11.509 20.867", "Al 12.419 -16.720 23.138", "N 13.972 -17.777 23.348", "Al 15.524 -21.187 23.731", "N 10.867 -13.503 22.683", "Al 13.972 -19.091 24.692", "N 15.524 -19.869 25.018"]}}, "slab_in_the_wider_cell_r2SCAN": {"cell": "6.21 × 7.96 Å at 67°", "sort": "a stepped cut, which shares the atoms otherwise between the sides", "slab_gap_eV": 0.96, "ionisation_energy_of_the_highest_filled_level_which_may_be_a_surface_state_eV": {"upper_face": 4.96, "lower_face": 3.04}, "outermost_atoms_of_the_upper_face": [{"element": "Al", "depth_ang": 0.0, "neighbours_ang": "2 N at 1.752, 1 N at 1.952", "bader_charge_e": 2.3}, {"element": "N", "depth_ang": 0.28, "neighbours_ang": "2 Al at 1.754, 1 Al at 1.885", "bader_charge_e": -2.31}, {"element": "Al", "depth_ang": 1.27, "neighbours_ang": "1 N at 1.756, 2 N at 1.851", "bader_charge_e": 2.37}, {"element": "N", "depth_ang": 1.39, "neighbours_ang": "3 Al at 1.902, 1 Al at 1.952", "bader_charge_e": -2.4}, {"element": "N", "depth_ang": 1.58, "neighbours_ang": "3 Al at 1.765", "bader_charge_e": -2.35}], "outermost_atoms_of_the_lower_face": [{"element": "N", "depth_ang": 0.0, "neighbours_ang": "2 Al at 1.783, 1 Al at 1.870", "bader_charge_e": -2.35}, {"element": "N", "depth_ang": 0.05, "neighbours_ang": "2 Al at 1.769, 1 Al at 1.856", "bader_charge_e": -2.36}, {"element": "Al", "depth_ang": 0.08, "neighbours_ang": "1 N at 1.769, 1 N at 1.783, 1 N at 1.844", "bader_charge_e": 2.34}, {"element": "N", "depth_ang": 1.2, "neighbours_ang": "1 Al at 1.844, 1 Al at 1.893, 1 Al at 1.946, 1 Al at 2.063", "bader_charge_e": -2.38}, {"element": "Al", "depth_ang": 1.31, "neighbours_ang": "2 N at 1.991, 2 N at 2.063, 1 N at 2.297, 1 Al at 2.373", "bader_charge_e": 2.39}], "structure": {"cell_ang": [[6.21, 0.0, 0.0], [3.105, 7.326, 0.0], [0.0, 0.0, 31.4]], "atoms_ang": ["Al -3.047 2.922 6.551", "Al -0.059 2.922 6.551", "N -1.553 1.951 6.473", "N 1.552 2.192 6.526", "Al 1.552 -1.428 7.782", "Al 4.657 -3.156 8.576", "N -2.949 4.383 7.671", "N -0.157 4.383 7.671", "Al -1.553 0.775 7.926", "Al 1.552 1.167 8.074", "N 0.152 -0.084 8.227", "N 2.952 -0.084 8.227", "Al 1.552 -3.582 8.778", "Al 6.188 -5.306 10.518", "N -1.553 2.078 9.485", "N 1.552 2.422 9.480", "Al -0.015 -0.931 9.924", "Al 3.118 -0.931 9.924", "N 1.552 -2.043 9.995", "N 4.657 -1.969 10.059", "Al 3.126 -5.306 10.518", "Al 7.762 -7.249 12.352", "N 0.019 0.321 11.316", "N 3.085 0.321 11.316", "Al 1.552 -2.929 11.726", "Al 4.657 -2.934 11.701", "N 3.097 -3.988 11.881", "N 6.217 -3.988 11.881", "Al 4.657 -7.252 12.370", "Al 9.315 -9.219 14.163", "N 1.552 -1.648 13.104", "N 4.657 -1.647 13.101", "Al 3.105 -4.898 13.554", "Al 6.210 -4.898 13.554", "N 4.657 -5.955 13.731", "N 7.762 -5.955 13.731", "Al 6.210 -9.219 14.163", "Al 10.867 -11.192 15.989", "N 3.105 -3.608 14.948", "N 6.210 -3.608 14.948", "Al 4.657 -6.871 15.380", "Al 7.762 -6.871 15.380", "N 6.210 -7.929 15.557", "N 9.315 -7.929 15.557", "Al 7.762 -11.192 15.989", "Al 12.419 -13.166 17.815", "N 4.657 -5.582 16.774", "N 7.762 -5.582 16.774", "Al 6.210 -8.845 17.206", "Al 9.315 -8.845 17.206", "N 7.762 -9.903 17.383", "N 10.867 -9.903 17.383", "Al 9.315 -13.166 17.815", "Al 13.968 -15.152 19.664", "N 6.210 -7.551 18.601", "N 9.315 -7.562 18.594", "Al 7.751 -10.800 19.052", "Al 10.878 -10.800 19.052", "N 9.315 -11.860 19.187", "N 12.420 -11.869 19.169", "Al 10.872 -15.152 19.664", "Al 15.525 -17.028 21.616", "N 7.729 -9.539 20.444", "N 10.902 -9.539 20.443", "Al 9.315 -12.830 20.800", "Al 12.420 -12.782 20.790", "N 10.887 -13.815 21.019", "N 13.954 -13.815 21.019", "Al 12.421 -17.135 21.478", "Al 17.081 -19.426 23.067", "N 9.316 -11.543 22.222", "N 12.420 -11.490 22.271", "Al 11.015 -14.849 22.689", "Al 13.827 -14.849 22.689", "N 12.421 -15.913 22.754", "N 15.526 -15.668 22.943", "Al 13.970 -19.426 23.067", "Al 18.631 -21.624 24.334", "N 10.877 -13.554 24.052", "N 13.965 -13.554 24.052"]}}, "notes_on_the_results": {"doubts": ["The narrow slab's relaxation reaches its held middle, whose bonds changed by up to 1.0% and whose forces reach 0.7 eV/Å. So a thicker slab may give a lower work.", "The cut's two faces differ, and charge or a field can pass between them through so thin a slab. The work may then depend on its thickness. The rigid cut has no gap, as is usual for a polar cut, whose work may be much lower with a stepped cut in a larger cell than was searched.", "The wider slab's relaxation reaches its held middle, whose bonds changed by up to 0.6% and whose forces reach 0.5 eV/Å. So a thicker slab may give a lower work."]}, "run_times": ["r²SCAN relaxation of the crystal, in VASP (4 atoms): 196 s on 16 vCPUs (AMD EPYC).", "a search of cuts and their faces on the learned potential PET-MAD (40 atoms): 693 s on 16 vCPUs (AMD EPYC).", "r²SCAN relaxation of a slab, in VASP, 14 runs (40 to 80 atoms): 1,643 to 6,977 s each on 32 vCPUs (AMD EPYC, Intel Xeon).", "r²SCAN relaxation of a slab, from a shake, in VASP, 2 runs (40 to 80 atoms): 4,111 to 4,861 s each on 32 vCPUs (AMD EPYC, Intel Xeon).", "r²SCAN single point of a slab, in VASP, 11 runs (40 to 80 atoms): 326 to 6,580 s each on 32 vCPUs (AMD EPYC, Intel Xeon).", "r²SCAN single point of the closed cell, in VASP, 2 runs (40 atoms): 67 to 299 s each on 32 vCPUs (AMD EPYC, Intel Xeon).", "r²SCAN single point of a partly opened cut, in VASP, 11 runs (40 atoms): 200 to 1,724 s each on 32 vCPUs (AMD EPYC).", "PBEsol relaxation of the crystal, in VASP (4 atoms): 38 s on 16 vCPUs (AMD EPYC).", "PBEsol single point of the closed cell, in VASP (40 atoms): 203 s on 32 vCPUs (AMD EPYC).", "PBEsol single point of a slab, in VASP, 4 runs (40 to 80 atoms): 841 to 3,279 s each on 32 vCPUs (AMD EPYC).", "PBEsol single point of a partly opened cut, in VASP (40 atoms): 297 s on 32 vCPUs (AMD EPYC).", "r²SCAN+rVV10 single point of the closed cell, in VASP (40 atoms): 200 s on 32 vCPUs (AMD EPYC).", "r²SCAN+rVV10 single point of a slab, in VASP, 4 runs (40 to 80 atoms): 1,553 to 6,684 s each on 32 vCPUs (AMD EPYC, Intel Xeon).", "r²SCAN+rVV10 single point of a partly opened cut, in VASP (40 atoms): 448 s on 32 vCPUs (AMD EPYC).", "HSE06 single point of the closed cell, in VASP (40 atoms): 1,329 s on 32 vCPUs (AMD EPYC).", "HSE06 single point of a slab, in VASP, 3 runs (40 to 80 atoms): 3,269 to 12,939 s each on 32 vCPUs (AMD EPYC).", "a search of faces in a wider cell on the learned potential PET-MAD, 8 runs (80 atoms): 2,508 to 9,403 s each on 16 vCPUs (AMD EPYC, Intel Xeon).", "r²SCAN phonons and stiffness of the unstrained crystal, in VASP (32 atoms): 849 s on 32 vCPUs (AMD EPYC)."]}